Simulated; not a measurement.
{"formula": "TiNiAg", "space_group": "I4mm", "property": "Bader charges", "method": {"name": "r²SCAN, with Bader's analysis of the density", "program": "our DFT code", "known_error": "In our tests on over 100 crystals, our DFT code's and VASP's mean charges of an element differed by 0.01 e in the median, and by about 0.3 e at most, in perchlorates, where our DFT code's match a calculation with all the electrons."}, "notes": ["A Bader charge is not an oxidation state: in a salt it's usually smaller, and in an alloy it also counts how the atoms share the space.", "Our own script averages the atoms' charges, and gives any maximum of the density on a bond between two like atoms of a non-metal or metalloid to those atoms.", "Electrons between the atoms, as in an electride, count as an atom's unless the density has a maximum there."], "structure": {"cell": {"a": 3.169, "c": 8.655}, "sites": [["Ti", "2a", 0, 0, 0], ["Ni", "2a", 0, 0, 0.3696], ["Ag", "2a", 0, 0, 0.6894]], "relaxed_in": "r²SCAN", "starting_structure": "a guess, made by putting other elements into another crystal's structure, and relaxing or resizing it with learned potentials"}, "values": {"mean_charges_e": {"Ti": 1.43, "Ni": -0.76, "Ag": -0.66}, "mean_basin_volumes_Å3": {"Ti": 10.0, "Ni": 14.9, "Ag": 18.5}}, "ground_state": {"method": "r²SCAN", "program": "our DFT code", "energy_above_hull_meV_per_atom": 115, "magnetic_order": "none"}, "run_times": {"this_property": ["Our DFT code, r²SCAN single point with Bader charges (3 atoms, 5,400 k-points): 44 s on 4 vCPUs (Intel Xeon)."]}}